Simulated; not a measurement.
{"material": "Fm-3m Na₂Se(111) on R-3 ZnPtF₆(01-12)", "family": "junctions of semiconductors and insulators", "design": {"substrate": "ZnPtF6", "film": "Na2Se", "fit": 1}, "method": "One abrupt interface between two stoichiometric slabs in vacuum, at 0 K, with the film strained to the substrate. Indices are on the axes of each space group's standard setting. Each crystal was relaxed beforehand in r²SCAN+rVV10 in VASP. The learned potential PET-MAD ranked its faces and endings, and with D3 chose the arrangement, and but for magnetic metals and some other magnets set the film's thinning and inner displacements and each slab's far face, which DFT holds as they are. r²SCAN+rVV10 in our DFT code (PAW, 480 eV, dipole correction) relaxed up to 6 Å on each side of the interface, and the same atoms of each slab alone, for up to three pairs of endings. The values are those of the pair with the highest work of separation less the cost of its two cuts, which is the potential's less what the bare slabs gain in DFT. Band edges are those of the unstrained bulk crystals in HSE06, plus any spin–orbit shift from r²SCAN in VASP, lined up by the atoms' potentials in each slab's middle, and followed to the interface along any field there.", "check_against_measurements": {"summary": "The valence offsets were compared with published measurements on 103 pairs, whatever face was measured, and the conduction offsets on 40, many of them derived from measured gaps. They were 0.91 and 0.93 eV off (root mean square). Half of the valence offsets were within 0.38 eV, but 19 missed by over 1 eV, and the worst by 3.9 eV. Sorted afterwards, those with a face that is said to be made neutral by a partly filled plane, or with a warning of a field, did no better than predicting no change, and those with a gap of over 6 eV were about 1.2 eV off. The work and the dipole are unchecked. About a fifth of the library was added after this comparison: most of its magnets, ordered alloys and semimetals, every crystal of over 24 atoms, and those with Pr, Nd or a noble gas.", "properties": {"valence offset": {"bar": "missed, with a mean error in a change of 0.92 eV, against a bar of 0.35 and 1.76 for predicting no change", "least_change_taken_as_resolved": "0.95 eV"}, "conduction offset": {"bar": "missed, with a mean error in a change of 0.70 eV, against a bar of 0.35 and 1.42 for predicting no change", "least_change_taken_as_resolved": "0.95 eV"}}}, "known_limit": "Our DFT code often warns that a k-mesh, which is shifted off Γ, lacks the crystal's symmetry. For 107 bulk crystals with that warning, the HSE06 gaps were within 0.1 eV of VASP's. Its effect on the slabs is untested.", "warnings": ["Nothing tests how far the two crystals would react in time, or whether this interface could be grown. Other faces, endings or oxygen contents can give very different values."], "caution": "Some of these results are doubtful; see the notes after them.", "substrate": {"formula": "ZnPtF6", "space_group": "R-3", "lattice_lengths_A": [4.885, 4.885, 13.763], "face": "(01-12)", "cells_in_the_ending": 1, "outer_planes_before_relaxing": "F, F₂ at 1.2 Å, ZnPt at 1.8 Å, F₂ at 2.4 Å (the cut goes through a plane of F₂, and leaves it partly filled, with F)", "on_the_relaxed_bare_face": "each element's outermost atom lies at a depth of 0.0 Å for F, 1.7 Å for Pt and 1.9 Å for Zn", "hse06_gap_eV": 4.27, "r2scan_rvv10_gap_without_spin_orbit_coupling_eV": 2.73, "spin_orbit_coupling_included": true, "bare_ionisation_energy_eV": 10.17, "bare_electron_affinity_eV": 5.9}, "film": {"formula": "Na2Se", "space_group": "Fm-3m", "lattice_lengths_A": [6.736, 6.736, 6.736], "face": "(111)", "cells_in_the_ending": 1, "outer_planes_before_relaxing": "Na, Se at 1.0 Å, Na at 1.9 Å", "on_the_relaxed_bare_face": "each element's outermost atom lies at a depth of 0.0 Å for Na and 0.9 Å for Se", "note": "The lattice lengths are the unstrained crystal's, and the bare levels the strained film's.", "hse06_gap_eV": 2.95, "r2scan_rvv10_gap_without_spin_orbit_coupling_eV": 2.66, "spin_orbit_coupling_included": true, "bare_ionisation_energy_eV": 4.48, "bare_electron_affinity_eV": 1.54}, "fit": "4 cells of Na₂Se(111) on 3 of ZnPtF₆(01-12), with [10-1] along [2-1-10], in 78.9 Å² and 180 atoms; the film is strained by +2.6% and −2.1% in the plane and +0.0% along its normal", "values": {"valence_offset_eV": 3.26, "conduction_offset_eV": 1.94, "work_of_separation_J_per_m2": 0.42, "shortest_distance_across_A": 2.23, "interface_dipole_eV": -2.43, "alignment": "staggered (type II), with the lower conduction edge in ZnPtF₆ and the higher valence edge in Na₂Se"}, "standard_errors": {}, "definitions": {"valence_offset_eV": "The film's valence edge less the substrate's.", "conduction_offset_eV": "The film's conduction edge less the substrate's.", "work_of_separation_J_per_m2": "The energy to part the interface into two relaxed slabs, with the film still strained.", "shortest_distance_across_A": "The shortest distance between an atom of the substrate and one of the film.", "interface_dipole_eV": "How far joining raises the film's levels against the substrate's, from where a common vacuum level puts them."}, "search": ["the learned potential PET-MAD, with D3's dispersion, relaxed 32 placings, and has a work of separation of 0.85 J/m² for this one", "ZnPtF₆ ends, before relaxing and in one cell of its face, in F, F₂ at 1.2 Å, ZnPt at 1.8 Å, F₂ at 2.4 Å (the cut goes through a plane of F₂, and leaves it partly filled, with F)", "Na₂Se ends, before relaxing and in one cell of its face, in Na, Se at 1.0 Å, Na at 1.9 Å"], "other_endings": [], "bonding": "shortest distance across 2.23 Å (Na–F, the film's atom first); contacts within 1.17 times their covalent radii and 0.7 Å of both atoms' shortest: Na–F 8.9 per nm² at 2.23–2.56 Å", "structure": {"cell_A": [[4.885, 0.0, 0.0], [0.0, 16.156, 0.0], [0.0, 0.0, 50.4]], "symbols": "F F F Zn Pt F F F F F F Zn Pt F F F F F F Zn Pt F F F F F F Zn Pt F F F F F F Zn Pt F F F F F F Zn Pt F F F F F F Zn Pt F F F F F F Zn Pt F F F F F F Zn Pt F F F F F F Zn Pt F F F F F F Zn Pt F F F F F F Zn Pt F F F F F F Zn Pt F F F F F F Zn Pt F F F F F F Zn Pt F F F Na Se Na Na Se Na Na Se Na Na Se Na Na Se Na Na Se Na Na Se Na Na Se Na Na Se Na Na Se Na Na Se Na Na Se Na Na Se Na Na Se Na Na Se Na Na Se Na Na Se Na Na Se Na Na Se Na Na Se Na", "substrate_atoms": 120, "positions_from_the_learned_potential_A": [[3.17, 4.91, 6.57], [0.87, 0.3, 7.74], [1.58, 3.0, 7.72], [0.08, 1.94, 8.48], [2.44, 4.66, 8.3], [3.28, 0.95, 8.85], [4.01, 3.64, 8.83], [1.68, 4.38, 10.12], [0.84, 1.69, 10.27], [3.33, 2.42, 11.39], [4.09, 5.15, 11.41], [2.43, 4.13, 11.97], [0.01, 1.43, 12.01], [0.8, 3.12, 12.57], [1.59, 0.46, 12.59], [4.09, 1.19, 13.76], [3.23, 3.89, 13.83], [0.85, 4.62, 15.01], [1.64, 1.96, 15.02], [0.0, 0.95, 15.6], [2.44, 3.65, 15.6], [3.24, 5.33, 16.17], [4.03, 2.68, 16.19], [1.65, 3.4, 17.37], [0.79, 0.72, 17.43], [3.3, 1.45, 18.61], [4.09, 4.18, 18.63], [2.45, 3.17, 19.19], [0.0, 0.47, 19.19], [0.84, 2.13, 19.83], [1.54, 4.85, 19.85], [4.05, 0.21, 20.96], [3.26, 2.9, 21.15], [1.07, 3.56, 22.63], [1.82, 0.85, 22.49], [0.1, 16.01, 22.59], [2.69, 2.54, 22.99], [3.62, 4.18, 23.59], [4.29, 1.49, 23.52], [2.16, 2.22, 24.84], [3.17, 10.29, 6.57], [0.87, 5.69, 7.74], [1.58, 8.38, 7.72], [0.08, 7.33, 8.48], [2.44, 10.05, 8.3], [3.28, 6.34, 8.85], [4.01, 9.02, 8.83], [1.68, 9.76, 10.12], [0.84, 7.07, 10.27], [3.33, 7.8, 11.39], [4.09, 10.53, 11.41], [2.43, 9.52, 11.97], [0.01, 6.82, 12.01], [0.8, 8.5, 12.57], [1.59, 5.85, 12.59], [4.09, 6.57, 13.76], [3.23, 9.28, 13.83], [0.85, 10.0, 15.01], [1.64, 7.35, 15.02], [0.0, 6.34, 15.6], [2.44, 9.03, 15.6], [3.24, 10.72, 16.17], [4.03, 8.06, 16.19], [1.65, 8.79, 17.37], [0.79, 6.11, 17.43], [3.3, 6.83, 18.61], [4.09, 9.56, 18.63], [2.45, 8.56, 19.19], [4.88, 5.86, 19.18], [0.83, 7.52, 19.81], [1.54, 10.24, 19.84], [4.03, 5.6, 20.94], [3.29, 8.31, 21.09], [0.98, 8.92, 22.42], [1.77, 6.23, 22.31], [0.09, 5.27, 22.56], [2.59, 7.92, 22.89], [3.45, 9.57, 23.54], [4.16, 6.87, 23.5], [1.89, 7.56, 24.66], [3.17, 15.68, 6.57], [0.87, 11.07, 7.74], [1.58, 13.77, 7.72], [0.08, 12.72, 8.48], [2.44, 15.43, 8.3], [3.28, 11.72, 8.85], [4.01, 14.41, 8.83], [1.68, 15.15, 10.12], [0.84, 12.46, 10.27], [3.33, 13.19, 11.39], [4.09, 15.92, 11.41], [2.43, 14.9, 11.97], [0.01, 12.21, 12.01], [0.8, 13.89, 12.57], [1.59, 11.23, 12.59], [4.09, 11.96, 13.76], [3.23, 14.66, 13.83], [0.85, 15.39, 15.01], [1.64, 12.73, 15.02], [0.0, 11.73, 15.6], [2.44, 14.42, 15.6], [3.24, 16.1, 16.17], [4.03, 13.45, 16.19], [1.65, 14.17, 17.37], [0.79, 11.49, 17.43], [3.3, 12.22, 18.61], [4.09, 14.95, 18.63], [2.45, 13.93, 19.19], [4.88, 11.25, 19.18], [0.83, 12.91, 19.81], [1.56, 15.63, 19.86], [3.99, 11.0, 20.91], [3.28, 13.63, 21.13], [0.99, 14.3, 22.44], [1.72, 11.61, 22.4], [4.88, 10.6, 22.54], [2.58, 13.28, 22.93], [3.49, 14.94, 23.57], [4.15, 12.22, 23.49], [1.88, 13.04, 24.74], [0.88, 11.09, 43.83], [3.32, 9.76, 42.96], [3.33, 12.47, 41.94], [3.31, 9.73, 40.01], [3.32, 12.45, 39.04], [0.88, 11.12, 38.07], [3.32, 12.43, 36.12], [0.88, 11.1, 35.15], [3.32, 9.77, 34.18], [0.88, 11.08, 32.23], [3.32, 9.75, 31.26], [3.33, 12.46, 30.3], [3.38, 9.72, 28.25], [3.4, 12.43, 27.53], [1.03, 11.32, 26.15], [3.32, 7.05, 43.83], [0.88, 5.72, 42.96], [0.89, 8.43, 41.94], [0.87, 5.69, 40.01], [0.88, 8.41, 39.04], [3.32, 7.08, 38.07], [0.88, 8.39, 36.12], [3.32, 7.06, 35.15], [0.88, 5.73, 34.18], [3.32, 7.04, 32.23], [0.88, 5.71, 31.26], [0.88, 8.42, 30.23], [1.06, 5.68, 28.1], [0.94, 8.51, 27.42], [3.63, 7.06, 25.99], [0.88, 3.01, 43.83], [3.32, 1.68, 42.96], [3.33, 4.39, 41.94], [3.31, 1.65, 40.01], [3.32, 4.37, 39.04], [0.88, 3.04, 38.07], [3.32, 4.35, 36.12], [0.88, 3.02, 35.15], [3.32, 1.69, 34.18], [0.88, 3.0, 32.23], [3.32, 1.68, 31.26], [3.38, 4.38, 30.17], [3.03, 1.67, 27.96], [3.52, 4.43, 27.35], [0.06, 2.63, 25.54], [3.32, 15.12, 43.83], [0.88, 13.8, 42.96], [0.89, 0.35, 41.94], [0.87, 13.77, 40.01], [0.88, 0.33, 39.04], [3.32, 15.16, 38.07], [0.88, 0.31, 36.12], [3.32, 15.14, 35.15], [0.88, 13.81, 34.18], [3.32, 15.12, 32.23], [0.88, 13.79, 31.26], [0.79, 0.37, 30.12], [0.9, 13.76, 28.3], [0.6, 0.22, 27.21], [3.08, 14.87, 25.94]], "relaxed_positions_A": [[3.17, 4.91, 6.57], [0.87, 0.3, 7.74], [1.58, 3.0, 7.72], [0.08, 1.94, 8.48], [2.44, 4.66, 8.3], [3.28, 0.95, 8.85], [4.01, 3.64, 8.83], [1.68, 4.38, 10.12], [0.84, 1.69, 10.27], [3.33, 2.42, 11.39], [4.09, 5.15, 11.41], [2.43, 4.13, 11.97], [0.01, 1.43, 12.01], [0.8, 3.12, 12.57], [1.59, 0.46, 12.59], [4.09, 1.19, 13.76], [3.23, 3.89, 13.83], [0.85, 4.62, 15.01], [1.64, 1.96, 15.02], [0.0, 0.95, 15.6], [2.44, 3.65, 15.6], [3.24, 5.33, 16.17], [4.03, 2.68, 16.19], [1.65, 3.4, 17.37], [0.79, 0.72, 17.43], [3.3, 1.45, 18.61], [4.09, 4.18, 18.63], [2.46, 3.16, 19.24], [-0.0, 0.47, 19.19], [0.81, 2.14, 19.79], [1.55, 4.87, 19.8], [4.08, 0.21, 20.95], [3.25, 2.92, 21.08], [0.99, 3.63, 22.48], [1.75, 0.88, 22.37], [0.06, 16.06, 22.69], [2.63, 2.58, 22.93], [3.55, 4.24, 23.6], [4.25, 1.53, 23.54], [2.04, 2.26, 24.74], [3.17, 10.29, 6.57], [0.87, 5.69, 7.74], [1.58, 8.38, 7.72], [0.08, 7.33, 8.48], [2.44, 10.05, 8.3], [3.28, 6.34, 8.85], [4.01, 9.02, 8.83], [1.68, 9.76, 10.12], [0.84, 7.07, 10.27], [3.33, 7.8, 11.39], [4.09, 10.53, 11.41], [2.43, 9.52, 11.97], [0.01, 6.82, 12.01], [0.8, 8.5, 12.57], [1.59, 5.85, 12.59], [4.09, 6.57, 13.76], [3.23, 9.28, 13.83], [0.85, 10.0, 15.01], [1.64, 7.35, 15.02], [0.0, 6.34, 15.6], [2.44, 9.03, 15.6], [3.24, 10.72, 16.17], [4.03, 8.06, 16.19], [1.65, 8.79, 17.37], [0.79, 6.11, 17.43], [3.3, 6.83, 18.61], [4.09, 9.56, 18.63], [2.45, 8.55, 19.23], [4.88, 5.86, 19.18], [0.8, 7.52, 19.77], [1.55, 10.26, 19.79], [4.05, 5.6, 20.93], [3.27, 8.3, 21.03], [0.94, 8.98, 22.33], [1.7, 6.27, 22.3], [0.03, 5.32, 22.66], [2.55, 7.96, 22.87], [3.43, 9.62, 23.52], [4.12, 6.91, 23.53], [1.84, 7.7, 24.65], [3.17, 15.68, 6.57], [0.87, 11.07, 7.74], [1.58, 13.77, 7.72], [0.08, 12.72, 8.48], [2.44, 15.43, 8.3], [3.28, 11.72, 8.85], [4.01, 14.41, 8.83], [1.68, 15.15, 10.12], [0.84, 12.46, 10.27], [3.33, 13.19, 11.39], [4.09, 15.92, 11.41], [2.43, 14.9, 11.97], [0.01, 12.21, 12.01], [0.8, 13.89, 12.57], [1.59, 11.23, 12.59], [4.09, 11.96, 13.76], [3.23, 14.66, 13.83], [0.85, 15.39, 15.01], [1.64, 12.73, 15.02], [0.0, 11.73, 15.6], [2.44, 14.42, 15.6], [3.24, 16.1, 16.17], [4.03, 13.45, 16.19], [1.65, 14.17, 17.37], [0.79, 11.49, 17.43], [3.3, 12.22, 18.61], [4.09, 14.95, 18.63], [2.46, 13.93, 19.25], [4.87, 11.24, 19.18], [0.8, 12.91, 19.77], [1.56, 15.64, 19.8], [4.02, 10.99, 20.9], [3.24, 13.63, 21.09], [0.95, 14.38, 22.39], [1.67, 11.61, 22.38], [4.86, 10.65, 22.61], [2.55, 13.33, 22.92], [3.48, 15.02, 23.59], [4.14, 12.25, 23.5], [1.86, 13.13, 24.71], [0.86, 11.1, 43.76], [3.3, 9.77, 42.89], [3.3, 12.48, 41.87], [3.29, 9.74, 39.95], [3.29, 12.46, 38.97], [0.85, 11.13, 38.0], [3.29, 12.44, 36.05], [0.85, 11.11, 35.08], [3.3, 9.78, 34.11], [0.85, 11.09, 32.16], [3.29, 9.76, 31.19], [3.31, 12.48, 30.27], [3.33, 9.74, 28.27], [3.41, 12.45, 27.43], [1.0, 11.37, 26.12], [3.3, 7.06, 43.76], [0.86, 5.73, 42.89], [0.86, 8.44, 41.87], [0.85, 5.7, 39.95], [0.85, 8.42, 38.97], [3.3, 7.09, 38.0], [0.85, 8.4, 36.05], [3.29, 7.07, 35.08], [0.85, 5.74, 34.11], [3.29, 7.05, 32.16], [0.85, 5.72, 31.19], [0.86, 8.44, 30.23], [0.99, 5.71, 28.17], [0.89, 8.53, 27.34], [3.53, 7.13, 26.01], [0.86, 3.02, 43.76], [3.3, 1.69, 42.89], [3.3, 4.4, 41.87], [3.29, 1.66, 39.95], [3.29, 4.38, 38.97], [0.85, 3.05, 38.0], [3.29, 4.36, 36.05], [0.85, 3.03, 35.08], [3.3, 1.7, 34.11], [0.85, 3.01, 32.16], [3.29, 1.69, 31.19], [3.34, 4.4, 30.18], [3.06, 1.67, 28.11], [3.43, 4.47, 27.28], [0.0, 2.66, 25.55], [3.3, 15.13, 43.76], [0.86, 13.81, 42.89], [0.86, 0.36, 41.87], [0.85, 13.78, 39.95], [0.85, 0.34, 38.97], [3.3, 15.17, 38.0], [0.85, 0.32, 36.05], [3.29, 15.15, 35.08], [0.85, 13.82, 34.11], [3.29, 15.13, 32.16], [0.85, 13.8, 31.19], [0.78, 0.37, 30.14], [0.9, 13.77, 28.3], [0.61, 0.24, 27.14], [3.06, 14.94, 25.93]], "largest_force_eV_per_A": 0.045}, "notes_on_the_results": {"warnings": ["ZnPtF₆'s bare levels, and so the dipole, are those of its partly filled plane, and may be far from a real surface's. So may the line-up, where the crystals hardly bond.", "The joined cell has next to no gap in r²SCAN, so the offsets depend on how the states there are filled.", "The joined cell has rearranged, moving an atom of Na in Na₂Se by 1.2 Å, and another search could end elsewhere."]}, "run_times": ["structure search with the learned potential PET-MAD and D3 (180 atoms): 460 s on 16 vCPUs (Intel Xeon).", "r²SCAN+rVV10 potentials and edges of a bulk crystal in our DFT code, 2 runs (3 to 8 atoms): 4 to 7 s each on 16 vCPUs (AMD EPYC).", "HSE06 band edges of a bulk crystal in our DFT code, 2 runs (3 to 8 atoms): 5 to 16 s each on 16 vCPUs (AMD EPYC, Intel Xeon).", "r²SCAN+rVV10 relaxation of a slab in our DFT code, 3 runs (60 to 180 atoms): 76 to 3,357 s each on 16 vCPUs (Intel Xeon).", "r²SCAN+rVV10 single point of a slab in our DFT code, 3 runs (60 to 180 atoms): 59 to 603 s each on 16 vCPUs (Intel Xeon)."]}